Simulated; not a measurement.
{"property": "nucleation of a metal on a surface: a small cluster, flat against heaped", "metal": "Al", "atoms": 2, "substrate": "graphene", "series": ["Al clusters on graphene, by the number of atoms", "Clusters of 2 atoms on graphene, by the metal", "Clusters of 2 Al atoms, by the substrate"], "slab": "It's one free-standing layer. Its cell has 50 atoms.", "method": "Plane-wave PAW DFT, with a dipole correction, a 4×4 k-mesh and 0.05 eV of Gaussian smearing, from which the energies are extrapolated to none. r²SCAN+rVV10 (cutoff 450 eV) chose the structures. PBEsol (420 eV) and rev-vdW-DF2 (420 eV) relaxed those again wherever they give a value, with no wider search. Each of these has its own lattice constant. In the DFT code each final energy had a search for lower electronic states with collinear spins, which doesn't try every magnetic order. There is no spin–orbit, zero-point or thermal term, and no vibrations were calculated. The free atom is in each method's lowest state, which needn't be the real atom's.", "search": "The learned potentials PET-MAD-S v1.6.0 and PET-OMat-S v1.0.0 (with D3) and a third one relaxed 350 random, grown and altered starts, and any that split or came within 4.3 Å of its periodic image was dropped. r²SCAN+rVV10 at 450 eV on a 2×2 k-mesh shifted off Γ began to relax 13 of their low structures, and went on with 7, of which 3 had the full settings. A potential also chose some of the relaxations' steps, but every structure here ends on DFT's own forces (at most 0.06 eV/Å, or 0.08 in the other relaxed methods).", "definitions": "A cluster is heaped if an atom sits on top of others, or stands over 1.2 Å above one and clearly further from the slab, so an upright one counts. Any other is called flat, and can be tilted, puckered or even three-dimensional. Either may be a saddle. One under which a bond of the slab has parted counts apart, as reacted. Reactions, alloying and defects weren't searched for. But for their difference, the energies are of the lower of flat and heaped, and a positive binding is a gain.", "known_errors": "This method missed our own marks against measurements. In r²SCAN+rVV10, dimers' binding on metals had a median error of 47% (0.09 eV; always guessing the measured median gives 34%), too strong in 6 of 14, with the right sign in 10 of 11 changes over 0.1 eV. Lone atoms' binding, nearly all on metals, had a median error of 26% (0.53 eV; always guessing the measured median gives 15%), too strong in 21 of 26, with the right sign in 48 of 62 changes over 0.1 eV. Whether the flat cluster of six is the lower gave the observed wetting in 50 of 59 pairs, and wrongly said 'wets' in 9 and 'does not wet' in 0, while guessing that metals alone are wetted gets 50. No nitride, silica or passivated face was among these. A search of twice the effort from another seed, on 25 random pairs of this sort, ended over 0.1 eV lower for 8 of 129 structures and as much higher for 1 (by at most 1.2 eV, or 11% of that one's binding against free atoms). It found 6 forms that the first hadn't, and missed 3. With a denser mesh (and a metal one layer thicker) or a wider sheet, the binding per atom of 12 clusters of four against free atoms moved by at most 0.09 eV (2%). Heaped less flat moved by at most 0.11 eV (10% of its mean size), but for one case whose new search missed the lowest heap, by 2.0 eV.", "energies_eV": {"binding per atom, against lone adatoms": {"r²SCAN+rVV10": 0.12, "PBEsol": 0.03, "rev-vdW-DF2": 0.05}, "binding of the last atom, against a lone adatom": {"r²SCAN+rVV10": 0.23, "PBEsol": 0.07, "rev-vdW-DF2": 0.1}, "energy per atom over the bulk metal": {"r²SCAN+rVV10": 2.61, "PBEsol": 2.51, "rev-vdW-DF2": 2.19}, "binding per atom, against free atoms": {"r²SCAN+rVV10": 1.13, "PBEsol": 1.3, "rev-vdW-DF2": 1.16}}, "agreement_on_the_sign": {"binding per atom, against lone adatoms": "too close to tell, as a value is within 0.04 eV of zero"}, "forms_not_found": {"heaped": "Of the heaped structures that r²SCAN+rVV10 followed, 5 became flat."}, "structures_in_r²SCAN+rVV10": {"surface_cell_ang": [[12.27, 0.0], [6.14, 10.63]], "flat": {"shape": "a line", "raised_atoms": 0, "distances_between_neighbours_ang": [2.95], "each_atom's_nearest_in_the_slab_ang": ["C 2.50, C 2.50", "C 2.50, C 2.50"], "heights_over_the_clean_slab's_highest_atom_but_H_ang": [2.43, 2.43], "largest_move_of_a_slab_atom_but_H_ang": 0.06, "bader_charge_e": 0.95, "atoms'_Hirshfeld_moments_muB": [-0.4, -0.4], "moment_of_the_cell_muB": -1.0, "work_function_eV": 3.28, "binding_within_the_cluster_lifted_off_and_frozen_eV": 1.56, "binding_of_that_frozen_cluster_to_the_slab_eV": 0.69, "distance_to_its_periodic_image_ang": 9.3, "atoms_from_its_middle_ang": ["Al 0.74 -1.28 0.00", "Al -0.74 1.28 0.00"], "nearest_slab_atoms_ang": ["C -1.23 0.71 -2.38", "C 0.00 -1.43 -2.38", "C 0.01 1.42 -2.38", "C 1.24 -0.71 -2.38", "C -2.46 1.42 -2.42", "C 0.00 2.84 -2.42", "C 0.00 -2.85 -2.42", "C 2.47 -1.43 -2.42", "C -1.23 -0.72 -2.37", "C 1.24 0.71 -2.37", "C -2.46 2.84 -2.46", "C -1.23 3.55 -2.46", "C 1.23 -3.55 -2.46", "C 2.46 -2.85 -2.46"]}}, "lone_adatom": {"binding_against_the_free_atom_eV": {"r²SCAN+rVV10": 1.01, "PBEsol": 1.26, "rev-vdW-DF2": 1.11}, "in_r²SCAN+rVV10": {"each_atom's_nearest_in_the_slab_ang": ["C 2.53, C 2.53, C 2.53, C 2.53, C 2.54, C 2.54"], "heights_over_the_clean_slab's_highest_atom_but_H_ang": [2.08], "largest_move_of_a_slab_atom_but_H_ang": 0.02, "bader_charge_e": 0.84, "atoms'_Hirshfeld_moments_muB": [0.0], "moment_of_the_cell_muB": 0.0, "work_function_eV": 3.13}}, "free_atom's_unpaired_electrons": {"r²SCAN+rVV10": 1.0, "PBEsol": 1.0, "rev-vdW-DF2": 1.0}, "bulk_metal_cohesive_energy_eV": {"r²SCAN+rVV10": 3.74, "PBEsol": 3.81, "rev-vdW-DF2": 3.35}, "clean_slab_in_r²SCAN+rVV10": {"work_function_eV": 4.27}, "run_times": ["relaxations with a learned potential, and not DFT, 5 runs (51 to 52 atoms): 1 to 14 s each on one shared H100.", "search for a cluster's structures on the learned potential PET-MAD-S v1.6.0, 2 runs (51 to 52 atoms): 52 to 150 s each on 8 vCPUs (AMD EPYC, Intel Xeon).", "search for a cluster's structures on the learned potential PET-OMat-S v1.0.0, 2 runs (51 to 52 atoms): 47 to 134 s each on 8 vCPUs (Intel Xeon).", "r²SCAN+rVV10 points of a first look at a cluster, in the DFT code, 5 runs (51 to 52 atoms): 40 to 76 s each on 8 vCPUs (AMD EPYC, Intel Xeon).", "r²SCAN+rVV10 points of a first look at a cluster (first steps chosen on PET-MAD-S v1.6.0, corrected to them), in the DFT code, 6 runs (51 to 52 atoms): 50 to 89 s each on 8 vCPUs (AMD EPYC).", "r²SCAN+rVV10 points of a first look at a cluster (first steps chosen on PET-OMat-S v1.0.0, corrected to them), in the DFT code, 6 runs (51 to 52 atoms): 51 to 133 s each on 8 vCPUs (AMD EPYC, Intel Xeon).", "r²SCAN+rVV10 points that relax a cluster (first steps chosen on PET-MAD-S v1.6.0, corrected to them), in the DFT code, 3 runs (52 atoms): 36 to 233 s each on 8 vCPUs (AMD EPYC).", "r²SCAN+rVV10 points that relax a cluster, in the DFT code, 5 runs (51 to 52 atoms): 12 to 54 s each on 8 vCPUs (AMD EPYC, Intel Xeon).", "r²SCAN+rVV10 points that relax a cluster (first steps chosen on PET-OMat-S v1.0.0, corrected to them), in the DFT code, 2 runs (51 to 52 atoms): 34 to 316 s each on 8 vCPUs (AMD EPYC).", "r²SCAN+rVV10 points that relax a cluster, with the search for lower states (first steps chosen on PET-MAD-S v1.6.0, corrected to them), in the DFT code, 3 runs (52 atoms): 385 to 838 s each on 16 vCPUs (AMD EPYC, Intel Xeon).", "PBEsol points that relax a cluster, with the search for lower states (first steps chosen on PET-MAD-S v1.6.0, corrected to them), in the DFT code (52 atoms): 74 s on 16 vCPUs (AMD EPYC).", "rev-vdW-DF2 points that relax a cluster, with the search for lower states (first steps chosen on PET-MAD-S v1.6.0, corrected to them), in the DFT code (52 atoms): 185 s on 16 vCPUs (AMD EPYC).", "r²SCAN+rVV10 single points of a cluster lifted off its slab, with the search for lower states, in the DFT code (2 atoms): 71 s on 8 vCPUs (AMD EPYC).", "r²SCAN+rVV10 scan of a sheet's lattice constant in the DFT code (2 atoms): 6 s on 8 vCPUs (AMD EPYC).", "r²SCAN+rVV10 relaxation of a clean slab (50 atoms): 83 s on 16 vCPUs (AMD EPYC).", "test of whether clusters break a slab's bonds, on the learned potential PET-MAD-S v1.6.0 (54 atoms): 121 s on 4 vCPUs (AMD EPYC).", "test of whether clusters break a slab's bonds, on the learned potential PET-OMat-S v1.0.0 (54 atoms): 90 s on 4 vCPUs (AMD EPYC).", "drawing of a cluster's random starts, 14 runs (51 to 56 atoms): 2 to 3 s each on 4 vCPUs (AMD EPYC).", "r²SCAN+rVV10 points that relax a cluster, with the search for lower states, in the DFT code (51 atoms): 311 s on 16 vCPUs (Intel Xeon).", "r²SCAN+rVV10 points that relax a cluster, with the search for lower states (first steps chosen on PET-OMat-S v1.0.0, corrected to them), in the DFT code (51 atoms): 172 s on 16 vCPUs (Intel Xeon).", "PBEsol scan of a sheet's lattice constant in the DFT code (2 atoms): 5 s on 8 vCPUs (AMD EPYC).", "PBEsol relaxation of a clean slab, 2 runs (50 atoms): 5 to 56 s each on 16 vCPUs (AMD EPYC).", "PBEsol points that relax a cluster, with the search for lower states, in the DFT code (51 atoms): 151 s on 16 vCPUs (Intel Xeon).", "rev-vdW-DF2 scan of a sheet's lattice constant in the DFT code (2 atoms): 8 s on 8 vCPUs (AMD EPYC).", "rev-vdW-DF2 relaxation of a clean slab, 2 runs (50 atoms): 7 to 63 s each on 16 vCPUs (AMD EPYC).", "rev-vdW-DF2 points that relax a cluster, with the search for lower states, in the DFT code (51 atoms): 86 s on 16 vCPUs (Intel Xeon).", "r²SCAN+rVV10 single point of a clean slab, with the search for lower states, in the DFT code (50 atoms): 63 s on 16 vCPUs (AMD EPYC).", "r²SCAN+rVV10 states of a free atom in the DFT code (1 atoms): 222 s on 8 vCPUs (AMD EPYC).", "r²SCAN+rVV10 relaxation of a bulk metal in the DFT code (1 atoms): 7 s on 8 vCPUs (AMD EPYC).", "PBEsol single point of a clean slab, with the search for lower states, in the DFT code (50 atoms): 43 s on 16 vCPUs (AMD EPYC).", "PBEsol states of a free atom in the DFT code (1 atoms): 65 s on 8 vCPUs (AMD EPYC).", "PBEsol relaxation of a bulk metal in the DFT code (1 atoms): 5 s on 8 vCPUs (AMD EPYC).", "rev-vdW-DF2 single point of a clean slab, with the search for lower states, in the DFT code (50 atoms): 51 s on 16 vCPUs (AMD EPYC).", "rev-vdW-DF2 states of a free atom in the DFT code (1 atoms): 147 s on 8 vCPUs (AMD EPYC).", "rev-vdW-DF2 relaxation of a bulk metal in the DFT code (1 atoms): 6 s on 8 vCPUs (AMD EPYC)."]}